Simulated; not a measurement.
{"material": "Pmn2₁ AgCu₂PS₄(010) on P-3m1 HfS₂(0001)", "family": "junctions of semiconductors and insulators", "design": {"substrate": "HfS2", "film": "AgCu2PS4", "fit": 1}, "method": "One abrupt interface between two stoichiometric slabs in vacuum, at 0 K, with the film strained to the substrate. Indices are on the axes of each space group's standard setting. Each crystal was relaxed beforehand in r²SCAN+rVV10 in VASP. The learned potential PET-MAD ranked its faces and endings, and with D3 chose the arrangement, and but for magnetic metals and some other magnets set the film's thinning and inner displacements and each slab's far face, which DFT holds as they are. r²SCAN+rVV10 in our DFT code (PAW, 480 eV, dipole correction) relaxed up to 6 Å on each side of the interface, and the same atoms of each slab alone, for up to three pairs of endings. The values are those of the pair with the highest work of separation less the cost of its two cuts, which is the potential's less what the bare slabs gain in DFT. Band edges are those of the unstrained bulk crystals in HSE06, plus any spin–orbit shift from r²SCAN in VASP, lined up by the atoms' potentials in each slab's middle, and followed to the interface along any field there.", "check_against_measurements": {"summary": "The valence offsets were compared with published measurements on 103 pairs, whatever face was measured, and the conduction offsets on 40, many of them derived from measured gaps. They were 0.91 and 0.93 eV off (root mean square). Half of the valence offsets were within 0.38 eV, but 19 missed by over 1 eV, and the worst by 3.9 eV. Sorted afterwards, those with a face that is said to be made neutral by a partly filled plane, or with a warning of a field, did no better than predicting no change, and those with a gap of over 6 eV were about 1.2 eV off. The work and the dipole are unchecked. About a fifth of the library was added after this comparison: most of its magnets, ordered alloys and semimetals, every crystal of over 24 atoms, and those with Pr, Nd or a noble gas.", "properties": {"valence offset": {"bar": "missed, with a mean error in a change of 0.92 eV, against a bar of 0.35 and 1.76 for predicting no change", "least_change_taken_as_resolved": "0.95 eV"}, "conduction offset": {"bar": "missed, with a mean error in a change of 0.70 eV, against a bar of 0.35 and 1.42 for predicting no change", "least_change_taken_as_resolved": "0.95 eV"}}}, "warnings": ["Nothing tests how far the two crystals would react in time, or whether this interface could be grown. Other faces, endings or oxygen contents can give very different values."], "substrate": {"formula": "HfS2", "space_group": "P-3m1", "lattice_lengths_A": [3.63, 3.63, 5.885], "face": "(0001)", "cells_in_the_ending": 1, "outer_planes_before_relaxing": "S, Hf at 1.4 Å, S at 2.9 Å", "on_the_relaxed_bare_face": "each element's outermost atom lies at a depth of 0.0 Å for S and 1.4 Å for Hf", "hse06_gap_eV": 1.85, "r2scan_rvv10_gap_without_spin_orbit_coupling_eV": 1.33, "spin_orbit_coupling_included": true, "bare_ionisation_energy_eV": 6.81, "bare_electron_affinity_eV": 4.96}, "film": {"formula": "AgCu2PS4", "space_group": "Pmn2_1", "lattice_lengths_A": [7.581, 6.244, 6.148], "face": "(010)", "cells_in_the_ending": 1, "outer_planes_before_relaxing": "Cu₂S₂, PS at 0.8 Å, AgS at 1.2 Å, AgS at 3.0 Å", "on_the_relaxed_bare_face": "each element's outermost atom lies at a depth of 0.0 Å for S, 0.8 Å for Cu, 0.9 Å for P and 1.3 Å for Ag", "note": "The lattice lengths are the unstrained crystal's, and the bare levels the strained film's.", "hse06_gap_eV": 2.49, "r2scan_rvv10_gap_without_spin_orbit_coupling_eV": 1.58, "spin_orbit_coupling_included": true, "bare_ionisation_energy_eV": 5.99, "bare_electron_affinity_eV": 3.5}, "fit": "1 cell of AgCu₂PS₄(010) on 4 of HfS₂(0001), with [001] along [1-100], in 45.6 Å² and 96 atoms; the film is strained by +2.3% and −4.2% in the plane and +1.6% along its normal", "values": {"valence_offset_eV": 0.81, "conduction_offset_eV": 1.46, "work_of_separation_J_per_m2": 0.29, "shortest_distance_across_A": 3.42, "interface_dipole_eV": -0.01, "alignment": "staggered (type II), with the lower conduction edge in HfS₂ and the higher valence edge in AgCu₂PS₄"}, "standard_errors": {}, "definitions": {"valence_offset_eV": "The film's valence edge less the substrate's.", "conduction_offset_eV": "The film's conduction edge less the substrate's.", "work_of_separation_J_per_m2": "The energy to part the interface into two relaxed slabs, with the film still strained.", "shortest_distance_across_A": "The shortest distance between an atom of the substrate and one of the film.", "interface_dipole_eV": "How far joining raises the film's levels against the substrate's, from where a common vacuum level puts them."}, "search": ["the learned potential PET-MAD, with D3's dispersion, relaxed 32 placings, and has a work of separation of 0.35 J/m² for this one", "HfS₂ ends, before relaxing and in one cell of its face, in S, Hf at 1.4 Å, S at 2.9 Å", "AgCu₂PS₄ ends, before relaxing and in one cell of its face, in Cu₂S₂, PS at 0.8 Å, AgS at 1.2 Å, AgS at 3.0 Å"], "other_endings": [], "bonding": "shortest distance across 3.42 Å (S–S, the film's atom first); contacts within 1.17 times their covalent radii and 0.7 Å of both atoms' shortest: none", "structure": {"cell_A": [[0.0, 6.287, 0.0], [-7.26, 0.0, 0.0], [0.0, 0.0, 53.76]], "symbols": "S Hf S S Hf S S Hf S S Hf S S Hf S S Hf S S Hf S S Hf S S Hf S S Hf S S Hf S S Hf S S Hf S S Hf S S Hf S S Hf S S S Cu Cu S P Ag S S Ag P S Cu Cu S S S S Cu Cu S P Ag S S Ag P S Cu Cu S S S S Cu Cu S P Ag S S Ag P S Cu Cu S S", "substrate_atoms": 48, "positions_from_the_learned_potential_A": [[-1.82, 1.04, 6.71], [-3.64, 6.27, 8.15], [-3.63, 2.09, 9.58], [-1.81, 1.05, 12.6], [-3.63, 6.29, 14.03], [-3.63, 2.1, 15.47], [-1.81, 1.05, 18.48], [-3.63, 6.29, 19.92], [-3.63, 2.1, 21.35], [-1.81, 1.06, 24.34], [-3.62, 6.29, 25.76], [-3.62, 2.09, 27.24], [-3.63, 4.18, 6.71], [-5.45, 3.13, 8.15], [-5.45, 5.23, 9.58], [-3.63, 4.19, 12.6], [-5.44, 3.14, 14.03], [-5.44, 5.24, 15.47], [-3.63, 4.19, 18.48], [-5.44, 3.14, 19.92], [-5.44, 5.24, 21.35], [-3.63, 4.18, 24.36], [-5.44, 3.14, 25.8], [-5.44, 5.25, 27.21], [-5.45, 1.04, 6.71], [-0.01, 6.27, 8.15], [-0.0, 2.09, 9.58], [-5.44, 1.05, 12.6], [0.0, 0.0, 14.03], [-7.26, 2.1, 15.47], [-5.44, 1.05, 18.48], [0.0, 0.0, 19.92], [-7.26, 2.1, 21.35], [-5.44, 1.06, 24.35], [-7.25, 0.0, 25.76], [-7.25, 2.09, 27.24], [-0.0, 4.18, 6.71], [-1.82, 3.13, 8.15], [-1.82, 5.23, 9.58], [-0.0, 4.19, 12.6], [-1.81, 3.14, 14.03], [-1.81, 5.24, 15.47], [-0.0, 4.19, 18.48], [-1.81, 3.14, 19.92], [-1.81, 5.24, 21.35], [-7.25, 4.18, 24.36], [-1.81, 3.14, 25.79], [-1.81, 5.25, 27.18], [-7.09, 1.22, 47.05], [-3.77, 1.23, 47.04], [-7.15, 5.44, 46.25], [-3.72, 5.44, 46.25], [-5.43, 4.08, 46.58], [-5.43, 2.01, 46.15], [-1.8, 2.05, 45.65], [-1.8, 4.57, 45.53], [-5.43, 1.51, 44.09], [-5.43, 5.24, 44.09], [-1.8, 5.18, 43.55], [-1.8, 0.95, 43.37], [-7.19, 2.11, 42.81], [-3.67, 2.12, 42.79], [-0.13, 4.38, 42.63], [-3.48, 4.39, 42.62], [-7.06, 1.25, 40.66], [-3.78, 1.26, 40.65], [-0.01, 5.28, 40.52], [-3.6, 5.28, 40.51], [-5.45, 4.12, 39.85], [-5.43, 2.06, 39.68], [-1.78, 2.14, 39.36], [-1.81, 4.64, 39.27], [-5.44, 1.5, 37.68], [-5.42, 5.29, 37.6], [-1.8, 5.2, 37.27], [-1.82, 0.98, 37.11], [-7.23, 2.13, 36.44], [-3.64, 2.14, 36.43], [-0.15, 4.41, 36.31], [-3.43, 4.4, 36.29], [-7.11, 1.27, 34.31], [-3.76, 1.26, 34.3], [-0.02, 5.29, 34.18], [-3.59, 5.28, 34.16], [-5.44, 4.1, 33.59], [-5.44, 2.05, 33.38], [-1.81, 2.11, 32.82], [-1.8, 4.67, 32.94], [-5.44, 1.45, 31.39], [-5.44, 5.25, 31.34], [-1.81, 5.15, 30.89], [-1.81, 0.92, 30.4], [-0.09, 2.27, 30.6], [-3.53, 2.26, 30.6], [-0.14, 4.39, 30.0], [-3.47, 4.39, 30.0]], "relaxed_positions_A": [[-1.82, 1.04, 6.71], [-3.64, 6.27, 8.15], [-3.63, 2.09, 9.58], [-1.81, 1.05, 12.6], [-3.63, 6.29, 14.03], [-3.63, 2.1, 15.47], [-1.81, 1.05, 18.48], [-3.63, 6.29, 19.92], [-3.63, 2.1, 21.35], [-1.81, 1.07, 24.32], [-3.62, 6.29, 25.75], [-3.62, 2.1, 27.22], [-3.63, 4.18, 6.71], [-5.45, 3.13, 8.15], [-5.45, 5.23, 9.58], [-3.63, 4.19, 12.6], [-5.44, 3.14, 14.03], [-5.44, 5.24, 15.47], [-3.63, 4.19, 18.48], [-5.44, 3.14, 19.92], [-5.44, 5.24, 21.35], [-3.63, 4.19, 24.33], [-5.44, 3.15, 25.78], [-5.44, 5.26, 27.2], [-5.45, 1.04, 6.71], [-0.01, 6.27, 8.15], [-0.0, 2.09, 9.58], [-5.44, 1.05, 12.6], [0.0, 0.0, 14.03], [-7.26, 2.1, 15.47], [-5.44, 1.05, 18.48], [0.0, 0.0, 19.92], [-7.26, 2.1, 21.35], [-5.44, 1.06, 24.32], [-7.25, 0.01, 25.75], [-7.25, 2.1, 27.22], [-0.0, 4.18, 6.71], [-1.82, 3.13, 8.15], [-1.82, 5.23, 9.58], [0.0, 4.19, 12.6], [-1.81, 3.14, 14.03], [-1.81, 5.24, 15.47], [0.0, 4.19, 18.48], [-1.81, 3.14, 19.92], [-1.81, 5.24, 21.35], [-7.25, 4.19, 24.33], [-1.81, 3.16, 25.78], [-1.81, 5.26, 27.17], [-7.09, 1.23, 47.07], [-3.77, 1.23, 47.07], [-7.15, 5.45, 46.27], [-3.72, 5.45, 46.27], [-5.43, 4.08, 46.6], [-5.43, 2.02, 46.17], [-1.8, 2.05, 45.67], [-1.81, 4.57, 45.55], [-5.43, 1.51, 44.11], [-5.43, 5.24, 44.11], [-1.81, 5.18, 43.57], [-1.8, 0.95, 43.39], [-7.19, 2.11, 42.83], [-3.67, 2.12, 42.82], [-0.13, 4.39, 42.65], [-3.48, 4.39, 42.65], [-7.06, 1.26, 40.68], [-3.78, 1.27, 40.67], [-0.01, 5.28, 40.54], [-3.6, 5.28, 40.53], [-5.45, 4.13, 39.87], [-5.43, 2.06, 39.7], [-1.79, 2.15, 39.38], [-1.81, 4.64, 39.29], [-5.44, 1.5, 37.7], [-5.42, 5.29, 37.62], [-1.8, 5.21, 37.3], [-1.82, 0.98, 37.13], [-7.23, 2.14, 36.46], [-3.64, 2.14, 36.45], [-0.15, 4.41, 36.33], [-3.44, 4.4, 36.31], [-7.12, 1.27, 34.33], [-3.76, 1.27, 34.32], [-0.03, 5.29, 34.2], [-3.58, 5.29, 34.19], [-5.44, 4.1, 33.59], [-5.44, 2.05, 33.4], [-1.81, 2.09, 32.86], [-1.8, 4.65, 32.95], [-5.44, 1.43, 31.41], [-5.44, 5.25, 31.32], [-1.81, 5.13, 30.91], [-1.81, 0.91, 30.44], [-0.1, 2.26, 30.65], [-3.52, 2.26, 30.65], [-0.13, 4.37, 30.02], [-3.48, 4.37, 30.02]], "largest_force_eV_per_A": 0.022}, "run_times": ["structure search with the learned potential PET-MAD and D3 (96 atoms): 161 s on 16 vCPUs (AMD EPYC).", "r²SCAN+rVV10 potentials and edges of a bulk crystal in our DFT code, 2 runs (3 to 16 atoms): 5 to 9 s each on 16 vCPUs (AMD EPYC).", "HSE06 band edges of a bulk crystal in our DFT code, 2 runs (3 to 16 atoms): 8 to 15 s each on 16 vCPUs (AMD EPYC).", "r²SCAN+rVV10 relaxation of a slab in our DFT code, 3 runs (48 to 96 atoms): 17 to 228 s each on 16 vCPUs (AMD EPYC, Intel Xeon).", "r²SCAN+rVV10 single point of a slab in our DFT code, 3 runs (48 to 96 atoms): 15 to 352 s each on 16 vCPUs (AMD EPYC, Intel Xeon)."]}